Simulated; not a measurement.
{"series": "Competing phases: perovskite ATiO₃ with 1 Bi for A and 1 Sc for Ti in 8 formula units, with its cations in a quasi-random order, stress-free", "what_changes": "A", "about": "These values are gathered from the members' own records, and the series may have further members that aren't given here. A pair of members is compared in the methods that have both. The methods disagree on it if two put it in opposite orders, each by more than any stated margin, and it's otherwise too close to tell if one is within that margin. Signs are counted likewise. A percentage is null where the mean size is within the margin. Agreement between methods doesn't show that they're right.", "quantities": [{"quantity": "its energy over the compounds into which it could split, in meV per formula unit", "methods_and_checks": ["DFT in VASP at 0 K, in small ordered cells, from structures that the learned potential PET-MAD proposed. Each functional has its own relaxations, but for HSE06, which is on the r²SCAN+rVV10 structures. For such cells it has no check against measurements. A doped cell is one arrangement in one shape of cell, either of which can decide the sign of a change."], "members": [{"member": "Ba", "note": "The perovskite BiScO₃ cell ends in another form in the LDA than in r²SCAN+rVV10 and PBEsol, so their values are for different structures, in which some distances differ by about 0.6 Å or more, even at one volume.", "r²SCAN+rVV10": 15.0, "PBEsol": 26.4, "LDA": 33.4, "HSE06": 7.8}, {"member": "Ca", "note": "The perovskite BiScO₃ cell ends in another form in the LDA than in r²SCAN+rVV10 and PBEsol, so their values are for different structures, in which some distances differ by about 0.6 Å or more, even at one volume.", "r²SCAN+rVV10": 54.4, "PBEsol": 49.2, "LDA": 54.9, "HSE06": 52.5}, {"member": "Sr", "note": "The perovskite BiScO₃ cell ends in another form in the LDA than in r²SCAN+rVV10 and PBEsol, so their values are for different structures, in which some distances differ by about 0.6 Å or more, even at one volume.", "r²SCAN+rVV10": 57.3, "PBEsol": 50.5, "LDA": 58.8, "HSE06": 54.7}], "agreement": {"margin": 1.5, "all methods": {"on_each_member's_sign": {"agree": 3, "disagree": 0}, "on_each_pair's_order": {"agree": 2, "disagree": 0, "too_close_to_tell": 1}}, "PBEsol against r²SCAN+rVV10": {"on_each_member's_sign": {"agree": 3, "disagree": 0}, "on_each_pair's_order": {"agree": 2, "disagree": 0, "too_close_to_tell": 1}, "mean_difference": -0.2, "mean_absolute_difference_as_percent_of_the_mean_size": 18.5, "mean_absolute_difference_in_changes_between_members_as_percent_of_their_mean_size": 43.0}, "LDA against r²SCAN+rVV10": {"on_each_member's_sign": {"agree": 3, "disagree": 0}, "on_each_pair's_order": {"agree": 3, "disagree": 0}, "mean_difference": 6.8, "mean_absolute_difference_as_percent_of_the_mean_size": 16.1, "mean_absolute_difference_in_changes_between_members_as_percent_of_their_mean_size": 42.3}, "HSE06 against r²SCAN+rVV10": {"on_each_member's_sign": {"agree": 3, "disagree": 0}, "on_each_pair's_order": {"agree": 3, "disagree": 0}, "mean_difference": -3.9, "mean_absolute_difference_as_percent_of_the_mean_size": 9.2, "mean_absolute_difference_in_changes_between_members_as_percent_of_their_mean_size": 12.5}}}]}